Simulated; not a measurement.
{"material": "P2₁/m HfS₃(001) on C2/c BiVO₄(010)", "family": "junctions of semiconductors and insulators", "design": {"substrate": "BiVO4", "film": "HfS3", "fit": 1}, "method": "One abrupt interface between two stoichiometric slabs in vacuum, at 0 K, with the film strained to the substrate. Indices are on the axes of each space group's standard setting. Each crystal was relaxed beforehand in r²SCAN+rVV10 in VASP. The learned potential PET-MAD ranked its faces and endings, and with D3 chose the arrangement, and but for magnetic metals and some other magnets set the film's thinning and inner displacements and each slab's far face, which DFT holds as they are. r²SCAN+rVV10 in our DFT code (PAW, 480 eV, dipole correction) relaxed up to 6 Å on each side of the interface, and the same atoms of each slab alone, for up to three pairs of endings. The values are those of the pair with the highest work of separation less the cost of its two cuts, which is the potential's less what the bare slabs gain in DFT. Band edges are those of the unstrained bulk crystals in HSE06, plus any spin–orbit shift, lined up by the atoms' potentials in each slab's middle, and followed to the interface along any field there. The spin–orbit shifts of BiVO₄ are HSE06's own, on that build. They're how far the whole zone's edges move, against the mean potential, when the coupling is turned on. The spin–orbit shifts of HfS₃ are from r²SCAN in VASP. For HfS₃, VASP's first run ended with a residual of over 0.02 in its density, so the shifts are a second's, which left the kinetic energy's density unmixed.", "check_against_measurements": {"summary": "The valence offsets were compared with published measurements on 103 pairs, whatever face was measured, and the conduction offsets on 40, many of them derived from measured gaps. They were 0.91 and 0.93 eV off (root mean square). Half of the valence offsets were within 0.38 eV, but 19 missed by over 1 eV, and the worst by 3.9 eV. Sorted afterwards, those with a face that is said to be made neutral by a partly filled plane, or with a warning of a field, did no better than predicting no change, and those with a gap of over 6 eV were about 1.2 eV off. The work and the dipole are unchecked. About a fifth of the library was added after this comparison: most of its magnets, ordered alloys and semimetals, every crystal of over 24 atoms, and those with Pr, Nd or a noble gas.", "properties": {"valence offset": {"bar": "missed, with a mean error in a change of 0.92 eV, against a bar of 0.35 and 1.76 for predicting no change", "least_change_taken_as_resolved": "0.95 eV"}, "conduction offset": {"bar": "missed, with a mean error in a change of 0.70 eV, against a bar of 0.35 and 1.42 for predicting no change", "least_change_taken_as_resolved": "0.95 eV"}}}, "known_limit": "Our DFT code often warns that a k-mesh, which is shifted off Γ, lacks the crystal's symmetry. For 107 bulk crystals with that warning, the HSE06 gaps were within 0.1 eV of VASP's. Its effect on the slabs is untested.", "warnings": ["Nothing tests how far the two crystals would react in time, or whether this interface could be grown. Other faces, endings or oxygen contents can give very different values."], "caution": "Some of these results are doubtful; see the notes after them.", "substrate": {"formula": "BiVO4", "space_group": "C2/c", "lattice_lengths_A": [7.231, 11.564, 5.11], "face": "(010)", "cells_in_the_ending": 1, "outer_planes_before_relaxing": "O₂, BiV at 0.9 Å, O₂ at 1.8 Å, O₂ at 2.9 Å", "on_the_relaxed_bare_face": "each element's outermost atom lies at a depth of 0.0 Å for O, 1.0 Å for V and 1.0 Å for Bi", "hse06_gap_eV": 3.01, "r2scan_rvv10_gap_without_spin_orbit_coupling_eV": 2.34, "spin_orbit_coupling_included": true, "bare_ionisation_energy_eV": 7.88, "bare_electron_affinity_eV": 4.87}, "film": {"formula": "HfS3", "space_group": "P2_1/m", "lattice_lengths_A": [5.096, 3.591, 8.996], "face": "(001)", "cells_in_the_ending": 1, "outer_planes_before_relaxing": "S₂, Hf at 1.6 Å, S at 2.5 Å", "on_the_relaxed_bare_face": "each element's outermost atom lies at a depth of 0.0 Å for S and 1.6 Å for Hf", "note": "The lattice lengths are the unstrained crystal's, and the bare levels the strained film's.", "hse06_gap_eV": 1.93, "r2scan_rvv10_gap_without_spin_orbit_coupling_eV": 1.41, "spin_orbit_coupling_included": true, "bare_ionisation_energy_eV": 6.38, "bare_electron_affinity_eV": 4.46}, "fit": "3 cells of HfS₃(001) on 2 of BiVO₄(010), with [100] along [001], in 52.3 Å² and 168 atoms; the film is strained by +0.3% and −5.0% in the plane and +2.2% along its normal", "values": {"valence_offset_eV": 1.29, "conduction_offset_eV": 0.21, "work_of_separation_J_per_m2": 0.3, "shortest_distance_across_A": 2.91, "interface_dipole_eV": -0.21, "alignment": "staggered (type II), with the lower conduction edge in BiVO₄ and the higher valence edge in HfS₃"}, "standard_errors": {"valence_offset_eV": 0.05, "conduction_offset_eV": 0.05, "interface_dipole_eV": 0.04, "shortest_distance_across_A": 0.08}, "definitions": {"valence_offset_eV": "The film's valence edge less the substrate's.", "conduction_offset_eV": "The film's conduction edge less the substrate's.", "work_of_separation_J_per_m2": "The energy to part the interface into two relaxed slabs, with the film still strained.", "shortest_distance_across_A": "The shortest distance between an atom of the substrate and one of the film.", "interface_dipole_eV": "How far joining raises the film's levels against the substrate's, from where a common vacuum level puts them.", "standard_errors": "Rough allowances for tied endings, a field in a slab, charge in r²SCAN's bands or a semimetal's gap on the k-mesh. They aren't statistical, and leave out the method's own error."}, "search": ["the learned potential PET-MAD, with D3's dispersion, relaxed 32 placings of 2 pairs of endings, and has a work of separation of 0.32 J/m² for this one", "BiVO₄ ends, before relaxing and in one cell of its face, in O₂, BiV at 0.9 Å, O₂ at 1.8 Å, O₂ at 2.9 Å", "HfS₃ ends, before relaxing and in one cell of its face, in S₂, Hf at 1.6 Å, S at 2.5 Å"], "other_endings": ["in the same DFT with BiVO₄ ending in another arrangement of the same planes, which ranks 0.01 J/m² behind: valence offset +1.38 eV, conduction offset +0.30 eV, dipole −0.13 eV and work of separation 0.30 J/m², with a bare ionisation energy of 7.90 eV for BiVO₄ and S–O nearest across (its joined cell's furthest atom, of O, moved 0.21 Å)", "another pair of endings ties with the first, in this ranking or in the potential's alone, so its values could have come first"], "bonding": "shortest distance across 2.91 Å (S–O, the film's atom first); contacts within 1.17 times their covalent radii and 0.7 Å of both atoms' shortest: none", "structure": {"cell_A": [[5.11, 0.0, 0.0], [0.003, 10.235, 0.0], [0.0, 0.0, 64.0]], "symbols": "O O Bi V O O O O V Bi O O O O Bi V O O O O V Bi O O O O Bi V O O O O V Bi O O O O Bi V O O O O V Bi O O O O Bi V O O O O V Bi O O O O Bi V O O O O V Bi O O O O Bi V O O O O V Bi O O O O Bi V O O O O V Bi O O S S Hf S S Hf S S S S Hf S S Hf S S S S Hf S S Hf S S S S Hf S S Hf S S S S Hf S S Hf S S S S Hf S S Hf S S S S Hf S S Hf S S S S Hf S S Hf S S S S Hf S S Hf S S", "substrate_atoms": 96, "positions_from_the_learned_potential_A": [[2.02, 1.14, 7.56], [0.52, 3.98, 7.57], [3.84, 2.56, 8.54], [1.28, 0.0, 8.5], [5.08, 0.83, 9.41], [2.61, 4.29, 9.39], [2.59, 1.8, 10.35], [5.09, 3.32, 10.34], [1.28, 2.56, 11.24], [3.84, 5.12, 11.25], [0.59, 1.33, 12.19], [1.96, 3.79, 12.18], [4.55, 3.83, 13.29], [3.12, 1.29, 13.29], [1.28, 0.0, 14.21], [3.83, 2.56, 14.21], [2.56, 3.28, 15.13], [5.11, 1.84, 15.13], [5.11, 4.39, 16.17], [2.56, 0.72, 16.17], [3.83, 5.12, 17.08], [1.28, 2.56, 17.09], [3.12, 3.85, 18.01], [4.55, 1.27, 18.01], [1.99, 1.27, 19.07], [0.57, 3.85, 19.07], [3.83, 2.56, 19.99], [1.28, 0.0, 20.0], [0.0, 0.72, 20.91], [2.56, 4.39, 20.91], [2.56, 1.84, 21.95], [0.0, 3.28, 21.95], [1.28, 2.56, 22.87], [3.83, 5.12, 22.87], [0.57, 1.29, 23.79], [1.99, 3.83, 23.79], [4.52, 3.8, 24.91], [3.14, 1.32, 24.87], [1.28, 0.01, 25.8], [3.84, 2.55, 25.82], [2.55, 3.33, 26.74], [0.04, 1.81, 26.71], [0.11, 4.31, 27.73], [2.56, 0.84, 27.61], [3.85, 5.11, 28.58], [1.36, 2.6, 28.54], [3.03, 3.94, 29.46], [4.48, 1.19, 29.49], [2.02, 6.26, 7.56], [0.52, 9.1, 7.57], [3.84, 7.68, 8.54], [1.28, 5.12, 8.5], [5.08, 5.95, 9.41], [2.61, 9.41, 9.39], [2.59, 6.92, 10.35], [5.09, 8.44, 10.34], [1.28, 7.68, 11.24], [3.84, 10.23, 11.25], [0.6, 6.44, 12.19], [1.96, 8.91, 12.18], [4.55, 8.95, 13.29], [3.12, 6.41, 13.29], [1.28, 5.12, 14.21], [3.84, 7.68, 14.21], [2.56, 8.4, 15.13], [5.11, 6.95, 15.13], [5.11, 9.51, 16.17], [2.56, 5.84, 16.17], [3.84, 10.24, 17.08], [1.28, 7.68, 17.09], [3.12, 8.96, 18.01], [4.55, 6.39, 18.01], [1.99, 6.39, 19.07], [0.57, 8.96, 19.07], [3.84, 7.68, 19.99], [1.28, 5.12, 20.0], [0.0, 5.84, 20.91], [2.56, 9.51, 20.91], [2.56, 6.95, 21.95], [0.0, 8.4, 21.95], [1.28, 7.68, 22.87], [3.84, 10.24, 22.87], [0.57, 6.41, 23.79], [1.99, 8.95, 23.79], [4.51, 8.91, 24.92], [3.15, 6.44, 24.9], [1.29, 5.13, 25.82], [3.85, 7.66, 25.85], [2.56, 8.46, 26.77], [0.05, 6.93, 26.74], [0.1, 9.44, 27.75], [2.59, 5.97, 27.66], [3.82, 0.01, 28.55], [1.37, 7.73, 28.56], [3.02, 9.12, 29.51], [4.52, 6.21, 29.6], [4.48, 2.54, 56.43], [1.45, 2.52, 56.44], [0.42, 4.24, 54.83], [2.97, 4.24, 53.96], [0.42, 2.53, 52.94], [2.97, 2.53, 52.07], [1.93, 4.25, 50.47], [4.01, 4.23, 50.45], [0.56, 2.55, 47.33], [2.64, 2.52, 47.33], [1.6, 4.24, 45.73], [4.16, 4.24, 44.85], [1.6, 2.54, 43.83], [4.15, 2.53, 42.95], [3.11, 4.25, 41.35], [0.08, 4.23, 41.33], [1.74, 2.55, 38.21], [3.82, 2.52, 38.21], [2.79, 4.24, 36.61], [0.23, 4.25, 35.74], [2.78, 2.54, 34.72], [0.23, 2.54, 33.85], [4.26, 4.25, 32.31], [1.22, 4.23, 32.18], [4.48, 5.95, 56.43], [1.45, 5.94, 56.44], [0.42, 7.65, 54.83], [2.98, 7.65, 53.96], [0.42, 5.94, 52.94], [2.97, 5.94, 52.07], [1.93, 7.66, 50.47], [4.01, 7.64, 50.45], [0.56, 5.97, 47.33], [2.64, 5.93, 47.33], [1.6, 7.65, 45.73], [4.16, 7.65, 44.85], [1.6, 5.95, 43.83], [4.15, 5.94, 42.95], [3.11, 7.66, 41.35], [0.08, 7.64, 41.33], [1.74, 5.97, 38.21], [3.82, 5.93, 38.21], [2.79, 7.65, 36.61], [0.24, 7.65, 35.74], [2.79, 5.95, 34.72], [0.24, 5.95, 33.83], [4.26, 7.67, 32.32], [1.23, 7.65, 32.16], [4.49, 9.36, 56.43], [1.46, 9.35, 56.44], [0.42, 0.83, 54.83], [2.97, 0.83, 53.96], [0.42, 9.36, 52.94], [2.97, 9.36, 52.07], [1.93, 0.83, 50.47], [4.01, 0.82, 50.45], [0.56, 9.38, 47.33], [2.64, 9.35, 47.33], [1.6, 0.83, 45.73], [4.16, 0.83, 44.85], [1.6, 9.36, 43.83], [4.16, 9.36, 42.95], [3.11, 0.83, 41.35], [0.08, 0.82, 41.33], [1.75, 9.38, 38.21], [3.83, 9.35, 38.21], [2.78, 0.83, 36.61], [0.24, 0.83, 35.75], [2.79, 9.36, 34.72], [0.25, 9.36, 33.85], [4.24, 0.83, 32.36], [1.2, 0.83, 32.17]], "relaxed_positions_A": [[2.02, 1.14, 7.56], [0.52, 3.98, 7.57], [3.84, 2.56, 8.54], [1.28, 0.0, 8.5], [5.08, 0.83, 9.41], [2.61, 4.29, 9.39], [2.59, 1.8, 10.35], [5.09, 3.32, 10.34], [1.28, 2.56, 11.24], [3.84, 5.12, 11.25], [0.59, 1.33, 12.19], [1.96, 3.79, 12.18], [4.55, 3.83, 13.29], [3.12, 1.29, 13.29], [1.28, 0.0, 14.21], [3.83, 2.56, 14.21], [2.56, 3.28, 15.13], [5.11, 1.84, 15.13], [5.11, 4.39, 16.17], [2.56, 0.72, 16.17], [3.83, 5.12, 17.08], [1.28, 2.56, 17.09], [3.12, 3.85, 18.01], [4.55, 1.27, 18.01], [1.99, 1.27, 19.07], [0.57, 3.85, 19.07], [3.83, 2.56, 19.99], [1.28, 0.0, 20.0], [0.0, 0.72, 20.91], [2.56, 4.39, 20.91], [2.56, 1.84, 21.95], [0.0, 3.28, 21.95], [1.28, 2.56, 22.87], [3.83, 5.12, 22.87], [0.57, 1.29, 23.79], [1.99, 3.83, 23.79], [4.52, 3.8, 24.9], [3.15, 1.32, 24.88], [1.29, 0.01, 25.82], [3.85, 2.55, 25.83], [2.56, 3.33, 26.74], [0.05, 1.81, 26.71], [0.12, 4.31, 27.72], [2.56, 0.85, 27.61], [3.86, 5.12, 28.56], [1.36, 2.6, 28.54], [3.07, 3.94, 29.45], [4.5, 1.19, 29.48], [2.02, 6.26, 7.56], [0.52, 9.1, 7.57], [3.84, 7.68, 8.54], [1.28, 5.12, 8.5], [5.08, 5.95, 9.41], [2.61, 9.41, 9.39], [2.59, 6.92, 10.35], [5.09, 8.44, 10.34], [1.28, 7.68, 11.24], [3.84, 10.23, 11.25], [0.6, 6.44, 12.19], [1.96, 8.91, 12.18], [4.55, 8.95, 13.29], [3.12, 6.41, 13.29], [1.28, 5.12, 14.21], [3.84, 7.68, 14.21], [2.56, 8.4, 15.13], [5.11, 6.95, 15.13], [5.11, 9.51, 16.17], [2.56, 5.84, 16.17], [3.84, 10.24, 17.08], [1.28, 7.68, 17.09], [3.12, 8.96, 18.01], [4.55, 6.39, 18.01], [1.99, 6.39, 19.07], [0.57, 8.96, 19.07], [3.84, 7.68, 19.99], [1.28, 5.12, 20.0], [0.0, 5.84, 20.91], [2.56, 9.51, 20.91], [2.56, 6.95, 21.95], [0.0, 8.4, 21.95], [1.28, 7.68, 22.87], [3.84, 10.24, 22.87], [0.57, 6.41, 23.79], [1.99, 8.95, 23.79], [4.52, 8.91, 24.92], [3.15, 6.44, 24.9], [1.3, 5.13, 25.83], [3.85, 7.67, 25.86], [2.56, 8.45, 26.77], [0.05, 6.93, 26.74], [0.11, 9.43, 27.74], [2.57, 5.97, 27.65], [3.84, 0.02, 28.55], [1.37, 7.72, 28.57], [3.04, 9.12, 29.5], [4.54, 6.23, 29.56], [4.46, 2.54, 56.45], [1.43, 2.53, 56.46], [0.4, 4.24, 54.85], [2.95, 4.24, 53.98], [0.4, 2.53, 52.96], [2.95, 2.53, 52.09], [1.91, 4.25, 50.49], [3.99, 4.23, 50.48], [0.54, 2.56, 47.36], [2.62, 2.52, 47.36], [1.58, 4.24, 45.75], [4.14, 4.24, 44.87], [1.58, 2.54, 43.85], [4.13, 2.53, 42.97], [3.09, 4.25, 41.37], [0.06, 4.23, 41.36], [1.72, 2.56, 38.24], [3.8, 2.52, 38.24], [2.77, 4.24, 36.63], [0.21, 4.25, 35.75], [2.76, 2.54, 34.73], [0.21, 2.54, 33.85], [4.22, 4.25, 32.33], [1.19, 4.24, 32.16], [4.46, 5.95, 56.45], [1.43, 5.94, 56.46], [0.4, 7.65, 54.85], [2.96, 7.65, 53.98], [0.4, 5.95, 52.96], [2.95, 5.95, 52.09], [1.91, 7.66, 50.49], [3.99, 7.64, 50.48], [0.54, 5.97, 47.36], [2.62, 5.94, 47.36], [1.58, 7.66, 45.75], [4.14, 7.65, 44.87], [1.58, 5.95, 43.85], [4.13, 5.95, 42.97], [3.09, 7.66, 41.37], [0.06, 7.64, 41.36], [1.72, 5.97, 38.24], [3.8, 5.94, 38.24], [2.77, 7.66, 36.63], [0.22, 7.65, 35.75], [2.77, 5.95, 34.73], [0.22, 5.95, 33.84], [4.23, 7.66, 32.32], [1.2, 7.65, 32.16], [4.47, 9.37, 56.45], [1.44, 9.35, 56.46], [0.4, 0.83, 54.85], [2.95, 0.83, 53.98], [0.4, 9.36, 52.96], [2.95, 9.36, 52.09], [1.91, 0.84, 50.49], [3.99, 0.82, 50.48], [0.54, 9.38, 47.36], [2.62, 9.35, 47.36], [1.58, 0.83, 45.75], [4.14, 0.83, 44.87], [1.58, 9.36, 43.85], [4.14, 9.36, 42.97], [3.09, 0.84, 41.37], [0.06, 0.82, 41.36], [1.73, 9.38, 38.24], [3.81, 9.35, 38.24], [2.76, 0.83, 36.63], [0.21, 0.83, 35.76], [2.77, 9.36, 34.73], [0.23, 9.36, 33.85], [4.21, 0.83, 32.35], [1.18, 0.84, 32.16]], "largest_force_eV_per_A": 0.065}, "notes_on_the_results": {"warnings": ["In the slab of HfS₃, the elements' potentials have shifted from the bulk's by amounts that differ by 0.26 eV, and their mean places its edges.", "The comparison with measurements had no search of the whole zone, and took every spin–orbit shift from r²SCAN, so it doesn't test how the edges of BiVO₄ are found here."]}, "run_times": ["structure search with the learned potential PET-MAD and D3 (168 atoms): 366 s on 16 vCPUs (AMD EPYC).", "r²SCAN+rVV10 potentials and edges of a bulk crystal in our DFT code, 2 runs (8 to 12 atoms): 7 s each on 16 vCPUs (AMD EPYC, Intel Xeon).", "HSE06 band edges of a bulk crystal in our DFT code, 2 runs (8 to 12 atoms): 13 to 14 s each on 16 vCPUs (AMD EPYC, Intel Xeon).", "r²SCAN+rVV10 relaxation of a slab in our DFT code, 5 runs (72 to 168 atoms): 96 to 832 s each on 16 vCPUs (AMD EPYC, Intel Xeon).", "r²SCAN+rVV10 single point of a slab in our DFT code, 5 runs (72 to 168 atoms): 40 to 259 s each on 16 vCPUs (AMD EPYC, Intel Xeon).", "HSE06 band edges of BiVO₄, at listed points and over the zone, in our DFT code (12 atoms): 19 s on 16 vCPUs (AMD EPYC).", "HSE06 band edges of BiVO₄ over the zone, without and with spin–orbit coupling, each started from r²SCAN, in our DFT code (12 atoms): 292 s on 16 vCPUs (Intel Xeon).", "HSE06 band edges of HfS₃, at listed points and over the zone, in our DFT code (8 atoms): 8 s on 16 vCPUs (AMD EPYC)."]}